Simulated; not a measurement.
{"formula": "Ra2Sn", "space_group": "Fm-3m", "property": "orbital make-up of the electronic states", "method": {"name": "r²SCAN, with Löwdin's projections of the states", "program": "our DFT code", "known_error": "In our tests on 61 crystals, our DFT code and VASP agreed within 0.05 eV on a centre and 1 point on a share nine times in ten, but another choice of orbitals often changes a share by 10 to 60% of itself, and typically moves a centre by 0.1 eV, or by 0.3 for an early metal's d and 0.7 for a metal's p."}, "notes": ["Our DFT code projects the states on free atoms' orbitals, made orthogonal by Löwdin's method, and our own script averages over energy, so counts and shares are approximate.", "A shell's centre is the mean energy of the middle 80% of its filled states, over all its element's atoms, and its marks are the means around their 10% and 90% points. Its count includes its share of the bonds, so a formally empty shell has one too.", "Energies are from the valence-band top, and states are counted down to −17 eV. A shell may have gaps between its marks, so its centre is a mean and needn't be a level. Weight in a distant band can pull a mark far out, and the centre too.", "The shares of the highest filled and the lowest empty state are means over any states that are degenerate with them. Those within 0.3 eV can differ, since a flatter band nearby can outweigh that state.", "The rest of the states lies in shells that aren't named, such as most elements' outer s, or in no orbital, as between the atoms. At the lowest empty state it is so large that the named shells are a poor description. Most metals' empty p shells aren't projected on, so their neighbours' counts and shares take in part of that weight.", "The empty d shell of Ra is projected on for the shares, and not for the counts.", "The d shell of Ra is wide enough to take in part of the neighbours' states, so its weight in the filled states can be too high.", "These states are calculated without spin–orbit coupling, which would split Sn 5p.", "The remaining notes are on the crystal's structure and ground state.", "Nearly all the compounds of Ra from which the hull is built are copies of like elements' compounds, so a missing competing phase is likelier than usual."], "caution": "The crystal's structure or ground state is in some doubt; see the notes after the results.", "values": {"filled_shells": {"Sn 5s": {"electrons_per_atom": 1.8, "centre_eV": -6.16, "lower_mark_eV": -6.4, "upper_mark_eV": -5.8}, "Sn 5p": {"electrons_per_atom": 4.4, "centre_eV": -0.82, "lower_mark_eV": -2.0, "upper_mark_eV": -0.2}}, "shares_within_0.3_eV_of_the_valence_band_top_percent": {"Sn 5p": 72, "Ra 6d": 22, "the rest": 6}, "shares_within_0.3_eV_of_the_conduction_band_bottom_percent": {"Ra 6d": 80, "Sn 5s": 5, "Sn 5p": 5, "the rest": 10}, "shares_of_the_highest_filled_state_percent": {"Sn 5p": 83, "Ra 6d": 11, "the rest": 6}, "shares_of_the_lowest_empty_state_percent": {"Sn 5s": 35, "the rest": 65}}, "structure": {"cell": {"a": 8.656}, "sites": [["Ra", "8c", 0.25, 0.25, 0.25], ["Sn", "4a", 0, 0, 0]], "relaxed_in": "r²SCAN", "starting_structure": "a guess, made by putting other elements into another crystal's structure, with its cell estimated from like compounds, by learned potentials and a fit to DFT's volumes"}, "ground_state": {"method": "r²SCAN", "program": "our DFT code", "energy_above_hull_meV_per_atom": 32, "magnetic_order": "none"}, "notes_on_the_results": {"notes": ["The remaining notes are on the crystal's structure and ground state.", "The crystal lies 32 meV per atom above another structure of this formula, one built by analogy with a form of Ba₂Sn, in space group Pnma.", "In r²SCAN, a gap as narrow as this crystal's is often half the real one, or less."]}, "run_times": {"this_property": ["Our DFT code, r²SCAN single point with density of states, 2 runs (3 atoms, 6×6×6 k-mesh, 11×11×11 k-mesh for the density of states): 16 s each on 4 vCPUs (Intel Xeon).", "Of these, the runs added for the analysis of the shells (methods run: r²SCAN) used 64 vCPU-seconds.", "Of these, the runs added for the analysis of the band edges (methods run: r²SCAN) used 64 vCPU-seconds.", "A calculation may also rest on runs that weren't added for it."]}}